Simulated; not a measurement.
{"material": "Cmce BaB₂Se₆(001) on F-43m SiGe(110)", "family": "junctions of semiconductors and insulators", "design": {"substrate": "SiGe", "film": "BaB2Se6", "fit": 1}, "method": "One abrupt interface between two stoichiometric slabs in vacuum, at 0 K, with the film strained to the substrate. Indices are on the axes of each space group's standard setting. Each crystal was relaxed beforehand in r²SCAN+rVV10 in VASP. The learned potential PET-MAD ranked its faces and endings, and with D3 chose the arrangement, and but for magnetic metals and some other magnets set the film's thinning and inner displacements and each slab's far face, which DFT holds as they are. r²SCAN+rVV10 in our DFT code (PAW, 480 eV, dipole correction) relaxed up to 6 Å on each side of the interface, and the same atoms of each slab alone, for up to three pairs of endings. The values are those of the pair with the highest work of separation less the cost of its two cuts, which is the potential's less what the bare slabs gain in DFT. Band edges are those of the unstrained bulk crystals in HSE06, plus any spin–orbit shift from r²SCAN in VASP, lined up by the atoms' potentials in each slab's middle, and followed to the interface along any field there.", "check_against_measurements": {"summary": "The valence offsets were compared with published measurements on 103 pairs, whatever face was measured, and the conduction offsets on 40, many of them derived from measured gaps. They were 0.91 and 0.93 eV off (root mean square). Half of the valence offsets were within 0.38 eV, but 19 missed by over 1 eV, and the worst by 3.9 eV. Sorted afterwards, those with a face that is said to be made neutral by a partly filled plane, or with a warning of a field, did no better than predicting no change, and those with a gap of over 6 eV were about 1.2 eV off. The work and the dipole are unchecked. About a fifth of the library was added after this comparison: most of its magnets, ordered alloys and semimetals, every crystal of over 24 atoms, and those with Pr, Nd or a noble gas.", "properties": {"valence offset": {"bar": "missed, with a mean error in a change of 0.92 eV, against a bar of 0.35 and 1.76 for predicting no change", "least_change_taken_as_resolved": "0.95 eV"}, "conduction offset": {"bar": "missed, with a mean error in a change of 0.70 eV, against a bar of 0.35 and 1.42 for predicting no change", "least_change_taken_as_resolved": "0.95 eV"}}}, "known_limit": "Our DFT code often warns that a k-mesh, which is shifted off Γ, lacks the crystal's symmetry. For 107 bulk crystals with that warning, the HSE06 gaps were within 0.1 eV of VASP's. Its effect on the slabs is untested.", "warnings": ["Nothing tests how far the two crystals would react in time, or whether this interface could be grown. Other faces, endings or oxygen contents can give very different values."], "caution": "Some of these results are doubtful; see the notes after them.", "substrate": {"formula": "SiGe", "space_group": "F-43m", "lattice_lengths_A": [5.53, 5.53, 5.53], "face": "(110)", "cells_in_the_ending": 1, "outer_planes_before_relaxing": "SiGe, SiGe at 2.0 Å", "on_the_relaxed_bare_face": "each element's outermost atom lies at a depth of 0.0 Å for Ge and 0.8 Å for Si", "hse06_gap_eV": 1.01, "r2scan_rvv10_gap_without_spin_orbit_coupling_eV": 0.72, "spin_orbit_coupling_included": true, "bare_ionisation_energy_eV": 5.17, "bare_electron_affinity_eV": 4.16}, "film": {"formula": "BaB2Se6", "space_group": "Cmce", "lattice_lengths_A": [11.283, 7.697, 10.299], "face": "(001)", "cells_in_the_ending": 1, "outer_planes_before_relaxing": "Se, Se₂ at 0.5 Å, BaB₂ at 1.4 Å, Se₂ at 2.4 Å", "on_the_relaxed_bare_face": "each element's outermost atom lies at a depth of 0.0 Å for Se, 1.4 Å for B and 1.7 Å for Ba", "note": "The lattice lengths are the unstrained crystal's, and the bare levels the strained film's.", "hse06_gap_eV": 2.59, "r2scan_rvv10_gap_without_spin_orbit_coupling_eV": 1.95, "spin_orbit_coupling_included": true, "bare_ionisation_energy_eV": 5.96, "bare_electron_affinity_eV": 3.37}, "fit": "1 cell of BaB₂Se₆(001) on 2 of SiGe(110), with [1-10] along [1-1-2], in 43.3 Å² and 88 atoms; the film is strained by +1.6% and −2.0% in the plane and +0.4% along its normal", "values": {"valence_offset_eV": -1.47, "conduction_offset_eV": 0.11, "work_of_separation_J_per_m2": 1.02, "shortest_distance_across_A": 2.3, "interface_dipole_eV": -0.67, "alignment": "between types I and II, as the two conduction edges are nearly level"}, "standard_errors": {}, "definitions": {"valence_offset_eV": "The film's valence edge less the substrate's.", "conduction_offset_eV": "The film's conduction edge less the substrate's.", "work_of_separation_J_per_m2": "The energy to part the interface into two relaxed slabs, with the film still strained.", "shortest_distance_across_A": "The shortest distance between an atom of the substrate and one of the film.", "interface_dipole_eV": "How far joining raises the film's levels against the substrate's, from where a common vacuum level puts them."}, "search": ["the learned potential PET-MAD, with D3's dispersion, relaxed 32 placings, and has a work of separation of 0.96 J/m² for this one", "SiGe ends, before relaxing and in one cell of its face, in SiGe, SiGe at 2.0 Å", "BaB₂Se₆ ends, before relaxing and in one cell of its face, in Se, Se₂ at 0.5 Å, BaB₂ at 1.4 Å, Se₂ at 2.4 Å", "the far face of SiGe, away from the interface, is capped with hydrogen, which the count of atoms includes"], "other_endings": [], "bonding": "shortest distance across 2.30 Å (Se–Si, the film's atom first); contacts within 1.17 times their covalent radii and 0.7 Å of both atoms' shortest: Se–Si 4.6 per nm² at 2.30–2.44 Å, Se–Ge 2.3 per nm² at 2.47 Å", "structure": {"cell_A": [[3.911, 5.53, 0.0], [-3.911, 5.53, 0.0], [0.0, 0.0, 56.0]], "symbols": "Ge Si Ge Si Ge Si Ge Si Ge Si Ge Si Ge Si Ge Si Ge Si Ge Si Ge Si Ge Si H H Ge Si Ge Si Ge Si Ge Si Ge Si Ge Si Ge Si Ge Si Ge Si Ge Si Ge Si Ge Si H H Se Se Se Ba B B Se Se Se Se Se Se Ba B B Se Se Se Se Se Se Ba B B Se Se Se Se Se Se Ba B B Se Se Se", "substrate_atoms": 52, "positions_from_the_learned_potential_A": [[-1.95, 8.28, 7.79], [0.01, 6.93, 7.77], [-3.9, 5.53, 9.71], [1.96, 4.15, 9.7], [-1.95, 8.3, 11.66], [0.0, 1.38, 11.66], [0.0, 0.0, 13.61], [1.96, 4.15, 13.61], [1.96, 2.77, 15.57], [-0.0, 1.38, 15.57], [-0.0, 5.53, 17.52], [1.96, 4.15, 17.52], [1.96, 2.77, 19.48], [0.0, 1.38, 19.48], [0.0, 0.0, 21.44], [1.96, 4.15, 21.44], [-1.96, 8.3, 23.39], [0.0, 1.38, 23.39], [-3.9, 5.53, 25.34], [1.95, 4.15, 25.39], [-1.93, 8.31, 27.39], [0.01, 1.44, 27.25], [0.05, 10.92, 29.02], [1.81, 4.35, 29.26], [1.96, 3.64, 6.53], [0.01, 6.05, 6.56], [1.96, 8.28, 7.79], [0.01, 1.4, 7.77], [0.01, 5.53, 9.71], [-1.95, 4.15, 9.7], [-1.95, 2.77, 11.66], [0.0, 6.91, 11.66], [0.0, 5.53, 13.61], [-1.96, 4.15, 13.61], [1.96, 8.3, 15.57], [0.0, 6.91, 15.57], [-0.0, 11.06, 17.52], [-1.96, 4.15, 17.52], [1.96, 8.3, 19.48], [0.0, 6.91, 19.48], [0.0, 5.53, 21.44], [-1.96, 4.15, 21.44], [1.96, 8.3, 23.39], [0.0, 6.91, 23.39], [-0.0, 5.55, 25.38], [-1.95, 4.16, 25.31], [1.93, 8.25, 27.19], [-0.01, 6.85, 27.43], [-0.09, 5.78, 29.62], [-1.79, 4.17, 29.04], [-1.95, 3.64, 6.53], [0.01, 0.52, 6.56], [1.29, 4.61, 49.47], [-1.08, 6.76, 49.09], [-1.09, 2.45, 49.09], [0.39, 10.14, 47.78], [0.43, 3.35, 48.09], [0.44, 5.87, 48.08], [-2.12, 7.68, 47.15], [1.79, 7.06, 47.15], [-0.25, 4.61, 46.57], [-0.47, 10.13, 44.36], [1.75, 7.81, 43.88], [-2.18, 6.89, 43.88], [0.29, 4.58, 42.9], [-3.61, 5.85, 42.89], [0.3, 8.85, 42.91], [2.77, 6.91, 41.93], [-1.13, 7.78, 41.94], [-2.86, 4.57, 41.44], [1.06, 4.57, 39.19], [-1.14, 6.92, 38.71], [-1.13, 2.26, 38.7], [0.3, 10.12, 37.74], [0.3, 3.32, 37.72], [0.3, 5.85, 37.75], [-2.17, 7.8, 36.76], [1.73, 6.9, 36.77], [-0.47, 4.6, 36.28], [2.2, 6.62, 33.42], [0.5, 9.68, 34.1], [0.35, 3.59, 32.89], [-1.06, 6.59, 33.61], [-0.86, 2.22, 31.95], [3.35, 5.09, 32.72], [1.55, 8.36, 30.79], [2.31, 3.59, 31.53], [0.46, 0.75, 31.27]], "relaxed_positions_A": [[-1.95, 8.28, 7.79], [0.01, 6.93, 7.77], [-3.9, 5.53, 9.71], [1.96, 4.15, 9.7], [-1.95, 8.3, 11.66], [0.0, 1.38, 11.66], [0.0, 0.0, 13.61], [1.96, 4.15, 13.61], [1.96, 2.77, 15.57], [0.0, 1.38, 15.57], [0.0, 5.53, 17.52], [1.96, 4.15, 17.52], [1.96, 2.77, 19.48], [0.0, 1.38, 19.48], [0.0, 0.0, 21.44], [1.96, 4.15, 21.44], [-1.96, 8.3, 23.39], [0.0, 1.38, 23.39], [-3.9, 5.52, 25.33], [1.94, 4.16, 25.38], [-1.93, 8.32, 27.38], [0.01, 1.45, 27.24], [0.05, 10.91, 29.0], [1.8, 4.38, 29.23], [1.96, 3.64, 6.53], [0.01, 6.05, 6.56], [1.96, 8.28, 7.79], [0.01, 1.4, 7.77], [0.01, 5.53, 9.71], [-1.95, 4.15, 9.7], [-1.95, 2.77, 11.66], [0.0, 6.91, 11.66], [0.0, 5.53, 13.61], [-1.96, 4.15, 13.61], [1.96, 8.3, 15.57], [0.0, 6.91, 15.57], [0.0, 11.06, 17.52], [-1.96, 4.15, 17.52], [1.96, 8.3, 19.48], [0.0, 6.91, 19.48], [0.0, 5.53, 21.44], [-1.96, 4.15, 21.44], [1.96, 8.3, 23.39], [0.0, 6.91, 23.39], [-0.02, 5.56, 25.39], [-1.95, 4.15, 25.3], [1.92, 8.25, 27.19], [-0.01, 6.85, 27.43], [-0.11, 5.8, 29.63], [-1.79, 4.16, 29.03], [-1.95, 3.64, 6.53], [0.01, 0.52, 6.56], [1.34, 4.68, 49.45], [-1.03, 6.83, 49.07], [-1.04, 2.52, 49.07], [0.44, 10.21, 47.76], [0.48, 3.42, 48.07], [0.49, 5.94, 48.06], [-2.07, 7.75, 47.13], [1.84, 7.13, 47.14], [-0.2, 4.68, 46.55], [-0.42, 10.2, 44.34], [1.8, 7.88, 43.86], [-2.13, 6.96, 43.86], [0.34, 4.65, 42.88], [-3.56, 5.92, 42.88], [0.35, 8.92, 42.9], [2.82, 6.99, 41.91], [-1.08, 7.86, 41.92], [-2.81, 4.64, 41.42], [1.11, 4.64, 39.17], [-1.09, 6.99, 38.69], [-1.08, 2.33, 38.68], [0.35, 10.19, 37.72], [0.35, 3.39, 37.71], [0.35, 5.92, 37.73], [-2.12, 7.87, 36.74], [1.78, 6.97, 36.75], [-0.42, 4.68, 36.26], [2.22, 6.56, 33.42], [0.51, 9.62, 34.09], [0.35, 3.57, 32.88], [-1.04, 6.56, 33.49], [-0.85, 2.19, 31.96], [3.35, 5.05, 32.7], [1.56, 8.33, 30.79], [2.32, 3.56, 31.48], [0.47, 0.72, 31.28]], "largest_force_eV_per_A": 0.014}, "notes_on_the_results": {"warnings": ["Alone, the slab of SiGe has states deep in its gap, as a face that isn't fully reconstructed does. Its bare levels, the dipole and the work may therefore be far from a real surface's, and so may the line-up where the crystals hardly bond.", "The joined cell has rearranged, moving an atom of Se in BaB₂Se₆ by 2.6 Å, and another search could end elsewhere."]}, "run_times": ["structure search with the learned potential PET-MAD and D3 (88 atoms): 271 s on 16 vCPUs (AMD EPYC).", "r²SCAN+rVV10 potentials and edges of a bulk crystal in our DFT code, 2 runs (2 to 18 atoms): 3 to 7 s each on 16 vCPUs (AMD EPYC).", "HSE06 band edges of a bulk crystal in our DFT code, 2 runs (2 to 18 atoms): 4 to 23 s each on 16 vCPUs (AMD EPYC, Intel Xeon).", "r²SCAN+rVV10 relaxation of a slab in our DFT code, 3 runs (36 to 88 atoms): 56 to 286 s each on 16 vCPUs (AMD EPYC, Intel Xeon).", "r²SCAN+rVV10 single point of a slab in our DFT code, 3 runs (36 to 88 atoms): 28 to 95 s each on 16 vCPUs (AMD EPYC, Intel Xeon)."]}